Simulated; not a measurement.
{"material": "R-3m PtCoO₂(0001) on I4/mmm SnF₄(001)", "family": "metals on semiconductors and insulators", "design": {"substrate": "SnF4", "film": "PtCoO2", "fit": 1}, "method": "One abrupt interface between two stoichiometric slabs in vacuum, at 0 K, with the film strained to the substrate. Indices are on the axes of each space group's standard setting. Each crystal was relaxed beforehand in r²SCAN+rVV10 in VASP. The learned potential PET-MAD ranked its faces and endings, and with D3 chose the arrangement, and but for magnetic metals and some other magnets set the film's thinning and inner displacements and each slab's far face, which DFT holds as they are. r²SCAN+rVV10 in our DFT code (PAW, 480 eV, dipole correction) relaxed up to 6 Å on each side of the interface, and the same atoms of each slab alone, for up to three pairs of endings. The values are those of the pair with the highest work of separation less the cost of its two cuts, which is the potential's less what the bare slabs gain in DFT. Band edges are those of the unstrained bulk crystals in HSE06, plus any spin–orbit shift from r²SCAN in VASP, lined up by the atoms' potentials in each slab's middle, and followed to the interface along any field there.", "check_against_measurements": {"summary": "The barriers were compared with published measurements on 249 pairs, whatever face was measured and with a pair's two barriers related by its measured gap, and were 0.45 eV off for electrons and 0.53 for holes (root mean square), with the largest misses on wide gaps. Their differences between two substrates under one metal beat predicting none, though for electrons only narrowly without the gaps of over 5 eV, but those between two metals on one substrate didn't: they were 0.44 eV off against 0.38, though 70% of those measured at 0.2 eV or more had the right sign. The works were compared with those of 62 pairs, mostly from liquid drops on ceramics or glass and then raised by 28% (the median by which the solid metals' calculated surface energies exceed their liquids' measured surface tensions), and were 0.76 J/m² too high on average, most of all on nitrides, SiC and diamond, and their differences were worse than predicting none (1.04 against 0.54 J/m²). The dipole is unchecked. Where two metals' barriers were calculated to differ by 0.65 eV or more, the measured difference was typically a third of that, so a ranking of metals is the calculation's, and may not hold in real contacts. The 25 electron barriers that were calculated at 0.6 eV or less, with 1.5 eV or more for holes, were 0.5 eV too low on average. About a fifth of the library was added after this comparison: most of its magnets, ordered alloys and semimetals, every crystal of over 24 atoms, and those with Pr, Nd or a noble gas. Eleven electron barriers with those metals, seven of them Cr's, were then 0.77 eV off, or 0.43 without Cr on BN, which was 2.2 eV too low. Three more were stopped unfinished.", "properties": {"electron barrier": {"bar": "missed, with an error in a change of substrate of 0.63 eV, against a bar of 0.40 and 1.31 for predicting no change", "least_change_taken_as_resolved": "0.65 eV"}, "hole barrier": {"bar": "missed, with an error in a change of substrate of 0.80 eV, against a bar of 0.40 and 1.71 for predicting no change", "least_change_taken_as_resolved": "0.8 eV"}}, "failed": {"a barrier's change between two metals on one substrate": "an error of 0.44 eV, against a bar of 0.40 and 0.38 for predicting no change", "work of separation": "an error in a change of 1.04 J/m², against a bar of 0.45 and 0.54 for predicting no change"}}, "known_limit": "Against measurements of liquid metals on crystals with a gap, this method's works of separation did worse than predicting no change. They are those of ideal, clean faces, and can be many times the measured ones, above all on diamond, SiC and nitrides. Our DFT code often warns that a k-mesh, which is shifted off Γ, lacks the crystal's symmetry. For 107 bulk crystals with that warning, the HSE06 gaps were within 0.1 eV of VASP's. Its effect on the slabs is untested.", "warnings": ["Nothing tests how far the two crystals would react in time, or whether this interface could be grown. Other faces, endings or oxygen contents can give very different values."], "caution": "Some of these results are doubtful; see the notes after them.", "substrate": {"formula": "SnF4", "space_group": "I4/mmm", "lattice_lengths_A": [4.065, 4.065, 7.606], "face": "(001)", "cells_in_the_ending": 1, "outer_planes_before_relaxing": "F, SnF₂ at 1.9 Å", "on_the_relaxed_bare_face": "each element's outermost atom lies at a depth of 0.0 Å for F and 1.9 Å for Sn", "hse06_gap_eV": 5.54, "r2scan_rvv10_gap_without_spin_orbit_coupling_eV": 4.07, "spin_orbit_coupling_included": true, "bare_ionisation_energy_eV": 12.5, "bare_electron_affinity_eV": 6.96}, "film": {"formula": "PtCoO2", "space_group": "R-3m", "lattice_lengths_A": [2.815, 2.815, 17.819], "face": "(0001)", "cells_in_the_ending": 1, "outer_planes_before_relaxing": "Pt, O at 2.0 Å, Co at 3.0 Å", "on_the_relaxed_bare_face": "each element's outermost atom lies at a depth of 0.0 Å for Pt, 2.1 Å for O and 3.0 Å for Co", "note": "The lattice lengths are the unstrained crystal's, and the bare levels the strained film's.", "bare_work_function_eV": 5.26}, "fit": "12 cells of PtCoO₂(0001) on 5 of SnF₄(001), with [1-210] along [110], in 82.6 Å² and 221 atoms; the film is strained by +2.1% and −1.8% in the plane and +0.2% along its normal", "values": {"electron_barrier_eV": 0.44, "hole_barrier_eV": 5.1, "work_of_separation_J_per_m2": 1.35, "shortest_distance_across_A": 2.02, "interface_dipole_eV": -2.14}, "standard_errors": {}, "definitions": {"electron_barrier_eV": "The substrate's conduction edge less the Fermi level.", "hole_barrier_eV": "The Fermi level less the substrate's valence edge.", "work_of_separation_J_per_m2": "The energy to part the interface into two relaxed slabs, with the film still strained.", "shortest_distance_across_A": "The shortest distance between an atom of the substrate and one of the film.", "interface_dipole_eV": "How far joining raises the film's levels against the substrate's, from where a common vacuum level puts them."}, "search": ["the learned potential PET-MAD, with D3's dispersion, relaxed 32 placings of 2 pairs of endings, and has a work of separation of 0.99 J/m² for this one", "SnF₄ ends, before relaxing and in one cell of its face, in F, SnF₂ at 1.9 Å", "PtCoO₂ ends, before relaxing and in one cell of its face, in Pt, O at 2.0 Å, Co at 3.0 Å"], "other_endings": ["in the same DFT with PtCoO₂ ending in O, Co at 1.0 Å, O at 1.9 Å, which ranks 1.23 J/m² behind: electron barrier 0.88 eV, hole barrier 4.67 eV, dipole +0.07 eV and work of separation 0.18 J/m², with a bare work function of 7.90 eV for PtCoO₂ and O–F nearest across (its joined cell's furthest atom, of O, moved 0.12 Å)"], "bonding": "shortest distance across 2.02 Å (Pt–F, the film's atom first); contacts within 1.17 times their covalent radii and 0.7 Å of both atoms' shortest: Pt–F 7.3 per nm² at 2.02–2.12 Å, Pt–Sn 2.4 per nm² at 2.62–2.72 Å", "structure": {"cell_A": [[4.065, 4.065, 0.0], [-12.194, 8.129, 0.0], [0.0, 0.0, 44.8]], "symbols": "F Sn F F F F Sn F F F F Sn F F F F Sn F F F F Sn F F F F Sn F F F F Sn F F F F Sn F F F F Sn F F F F Sn F F F F Sn F F F F Sn F F F F Sn F F F F Sn F F F F Sn F F F F Sn F F F F Sn F F F F Sn F F F F Sn F F F F Sn F F F F Sn F F F F Sn F F F F Sn F F F F Sn F F F F Sn F F F O Co O Pt O Co O Pt O Co O Pt O Co O Pt O Co O Pt O Co O Pt O Co O Pt O Co O Pt O Co O Pt O Co O Pt O Co O Pt O Co O Pt O Co O Pt O Co O Pt O Co O Pt O Co O Pt O Co O Pt O Co O Pt O Co O Pt O Co O Pt O Co O Pt O Co O Pt O Co O Pt O Co O Pt", "substrate_atoms": 125, "positions_from_the_learned_potential_A": [[-8.14, 8.13, 6.88], [-8.13, 8.13, 8.76], [-8.13, 10.16, 8.74], [-6.1, 8.13, 8.74], [-8.13, 8.13, 10.65], [-6.1, 10.16, 10.78], [-6.1, 10.16, 12.67], [-6.1, 8.13, 12.67], [-8.13, 10.16, 12.67], [-6.1, 10.16, 14.57], [-8.13, 8.13, 14.57], [-8.13, 8.13, 16.47], [-8.13, 10.16, 16.47], [-6.1, 8.13, 16.47], [-8.13, 8.13, 18.37], [-6.1, 10.16, 18.38], [-6.1, 10.16, 20.28], [-6.1, 8.13, 20.28], [-8.13, 10.16, 20.28], [-6.08, 10.18, 22.19], [-8.06, 8.28, 22.17], [-8.15, 8.15, 24.05], [-8.15, 10.17, 24.47], [-6.15, 8.15, 24.42], [-8.57, 7.91, 25.98], [-4.08, 4.07, 6.88], [-4.07, 4.06, 8.76], [-4.07, 6.09, 8.74], [-2.04, 4.06, 8.74], [-4.07, 4.07, 10.65], [-2.03, 6.1, 10.78], [-2.03, 6.1, 12.67], [-2.03, 4.06, 12.67], [-4.06, 6.1, 12.67], [-2.03, 6.1, 14.57], [-4.06, 4.06, 14.57], [-4.06, 4.06, 16.47], [-4.06, 6.1, 16.47], [-2.03, 4.06, 16.47], [-4.06, 4.06, 18.37], [-2.03, 6.1, 18.38], [-2.03, 6.1, 20.28], [-2.03, 4.06, 20.28], [-4.06, 6.1, 20.28], [-2.04, 6.11, 22.19], [-4.16, 4.06, 22.25], [-4.03, 4.06, 24.14], [-4.11, 6.12, 24.54], [-1.98, 4.12, 23.98], [-3.41, 3.94, 26.05], [-4.08, 8.13, 6.88], [-4.07, 8.13, 8.76], [-8.13, 6.09, 8.74], [-2.04, 8.13, 8.74], [-4.07, 8.13, 10.65], [-6.1, 6.1, 10.78], [-6.1, 6.1, 12.67], [-6.1, 4.06, 12.67], [-8.13, 6.1, 12.67], [-6.1, 6.1, 14.57], [-4.06, 8.13, 14.57], [-4.06, 8.13, 16.47], [-8.13, 6.1, 16.47], [-6.1, 4.06, 16.47], [-4.06, 8.13, 18.37], [-6.1, 6.1, 18.38], [-6.1, 6.1, 20.28], [-6.1, 4.06, 20.28], [-8.13, 6.1, 20.28], [-6.09, 6.09, 22.19], [-4.07, 8.04, 22.25], [-4.06, 8.16, 24.14], [-8.07, 6.14, 23.98], [-2.01, 8.08, 24.54], [-4.19, 8.78, 26.05], [4.05, 4.07, 6.88], [-8.13, 12.19, 8.76], [-0.0, 2.03, 8.74], [-10.17, 8.13, 8.74], [4.06, 4.07, 10.65], [2.03, 2.03, 10.78], [2.03, 2.03, 12.67], [-10.16, 8.13, 12.67], [0.0, 2.03, 12.67], [2.03, 2.03, 14.57], [0.0, 0.0, 14.57], [0.0, 0.0, 16.47], [0.0, 2.03, 16.47], [-10.16, 8.13, 16.47], [4.06, 4.06, 18.37], [2.03, 2.03, 18.38], [2.03, 2.03, 20.28], [-10.16, 8.13, 20.28], [0.0, 2.03, 20.28], [2.01, 2.01, 22.19], [3.93, 3.94, 22.16], [-8.14, 12.18, 24.04], [-0.02, 2.0, 24.0], [-10.19, 8.12, 24.0], [-11.9, 8.42, 25.98], [-0.01, 4.07, 6.88], [-0.0, 4.06, 8.76], [-0.0, 6.09, 8.74], [2.03, 4.06, 8.74], [-0.0, 4.07, 10.65], [-2.03, 2.03, 10.78], [-2.03, 2.03, 12.67], [2.03, 4.06, 12.67], [0.0, 6.1, 12.67], [-2.03, 2.03, 14.57], [0.0, 4.06, 14.57], [0.0, 4.06, 16.47], [0.0, 6.1, 16.47], [2.03, 4.06, 16.47], [-0.0, 4.06, 18.37], [-2.03, 2.03, 18.38], [-2.03, 2.03, 20.28], [2.03, 4.06, 20.28], [0.0, 6.1, 20.28], [-2.02, 2.05, 22.19], [0.15, 4.13, 22.17], [0.02, 4.04, 24.05], [0.04, 6.04, 24.42], [2.05, 4.03, 24.47], [-0.22, 3.62, 25.98], [2.94, 4.01, 37.92], [-9.71, 10.57, 37.05], [-10.18, 9.0, 36.05], [-10.18, 8.99, 34.08], [-10.18, 8.99, 32.06], [2.91, 4.04, 31.11], [2.45, 2.47, 30.18], [2.45, 2.48, 28.12], [0.91, 1.98, 37.92], [-11.74, 8.53, 37.05], [-8.14, 11.03, 36.05], [-8.15, 11.02, 34.08], [-8.14, 11.03, 32.07], [0.88, 2.0, 31.1], [0.41, 0.44, 30.11], [0.39, 0.42, 28.11], [-10.61, 7.4, 37.92], [-7.0, 9.89, 37.05], [-7.47, 8.32, 36.05], [-7.47, 8.31, 34.08], [-7.47, 8.31, 32.07], [-10.64, 7.42, 31.1], [-7.04, 9.92, 30.18], [-7.01, 9.91, 28.12], [-5.87, 8.75, 37.92], [-6.33, 7.18, 37.05], [-6.79, 5.61, 36.05], [-6.79, 5.6, 34.08], [-6.8, 5.61, 32.08], [-5.9, 8.78, 31.12], [-6.36, 7.21, 30.2], [-6.32, 7.18, 28.13], [-8.58, 9.43, 37.92], [-9.04, 7.86, 37.05], [-5.43, 10.35, 36.05], [-5.44, 10.35, 34.08], [-5.44, 10.36, 32.07], [-8.61, 9.46, 31.11], [-9.08, 7.89, 30.11], [-8.99, 7.89, 28.11], [-7.9, 6.72, 37.92], [-4.29, 9.21, 37.05], [-4.76, 7.64, 36.05], [-4.76, 7.64, 34.08], [-4.76, 7.64, 32.08], [-7.93, 6.75, 31.11], [-4.33, 9.25, 30.14], [-4.31, 9.16, 28.13], [-3.16, 8.07, 37.92], [-3.62, 6.5, 37.05], [-4.08, 4.93, 36.05], [-4.08, 4.93, 34.08], [-4.07, 4.92, 32.08], [-3.19, 8.1, 31.12], [-3.65, 6.53, 30.21], [-3.65, 6.51, 28.12], [-5.19, 6.04, 37.92], [-5.65, 4.47, 37.05], [-2.05, 6.97, 36.05], [-2.05, 6.96, 34.08], [-2.05, 6.96, 32.08], [-5.22, 6.07, 31.14], [-5.69, 4.5, 30.21], [-5.71, 4.5, 28.12], [-4.51, 3.33, 37.92], [-0.91, 5.82, 37.05], [-1.37, 4.26, 36.05], [-1.37, 4.25, 34.08], [-1.36, 4.24, 32.07], [-4.54, 3.36, 31.12], [-0.95, 5.86, 30.2], [-0.97, 5.9, 28.13], [0.23, 4.69, 37.92], [-0.23, 3.11, 37.05], [-0.69, 1.55, 36.05], [-0.7, 1.54, 34.08], [-0.68, 1.54, 32.07], [0.2, 4.71, 31.11], [-0.27, 3.14, 30.12], [-0.26, 3.23, 28.11], [-2.48, 5.36, 37.92], [-2.94, 3.79, 37.05], [0.66, 6.29, 36.05], [0.66, 6.28, 34.08], [0.67, 6.28, 32.08], [-2.51, 5.39, 31.12], [-2.97, 3.82, 30.14], [-3.06, 3.84, 28.13], [-1.8, 2.65, 37.92], [1.8, 5.15, 37.05], [1.34, 3.58, 36.05], [1.34, 3.57, 34.08], [1.34, 3.57, 32.07], [-1.83, 2.68, 31.1], [1.76, 5.18, 30.18], [1.76, 5.2, 28.12]], "relaxed_positions_A": [[-8.14, 8.13, 6.88], [-8.13, 8.13, 8.76], [-8.13, 10.16, 8.74], [-6.1, 8.13, 8.74], [-8.13, 8.13, 10.65], [-6.1, 10.16, 10.78], [-6.1, 10.16, 12.67], [-6.1, 8.13, 12.67], [-8.13, 10.16, 12.67], [-6.1, 10.16, 14.57], [-8.13, 8.13, 14.57], [-8.13, 8.13, 16.47], [-8.13, 10.16, 16.47], [-6.1, 8.13, 16.47], [-8.13, 8.13, 18.37], [-6.1, 10.16, 18.38], [-6.1, 10.16, 20.28], [-6.1, 8.13, 20.28], [-8.13, 10.16, 20.28], [-5.99, 10.13, 22.15], [-7.68, 8.12, 22.73], [-7.97, 7.8, 24.58], [-7.84, 9.96, 24.65], [-6.61, 7.84, 26.07], [-9.19, 8.37, 26.14], [-4.08, 4.07, 6.88], [-4.07, 4.06, 8.76], [-4.07, 6.09, 8.74], [-2.04, 4.06, 8.74], [-4.07, 4.07, 10.65], [-2.03, 6.1, 10.78], [-2.03, 6.1, 12.67], [-2.03, 4.06, 12.67], [-4.06, 6.1, 12.67], [-2.03, 6.1, 14.57], [-4.06, 4.06, 14.57], [-4.06, 4.06, 16.47], [-4.06, 6.1, 16.47], [-2.03, 4.06, 16.47], [-4.06, 4.06, 18.37], [-2.03, 6.1, 18.38], [-2.03, 6.1, 20.28], [-2.03, 4.06, 20.28], [-4.06, 6.1, 20.28], [-2.06, 6.07, 22.16], [-4.02, 3.88, 22.23], [-3.87, 3.9, 24.12], [-3.81, 5.76, 24.57], [-1.84, 3.92, 23.96], [-3.34, 3.63, 26.04], [-4.08, 8.13, 6.88], [-4.07, 8.13, 8.76], [-8.13, 6.09, 8.74], [-2.04, 8.13, 8.74], [-4.07, 8.13, 10.65], [-6.1, 6.1, 10.78], [-6.1, 6.1, 12.67], [-6.1, 4.06, 12.67], [-8.13, 6.1, 12.67], [-6.1, 6.1, 14.57], [-4.06, 8.13, 14.57], [-4.06, 8.13, 16.47], [-8.13, 6.1, 16.47], [-6.1, 4.06, 16.47], [-4.06, 8.13, 18.37], [-6.1, 6.1, 18.38], [-6.1, 6.1, 20.28], [-6.1, 4.06, 20.28], [-8.13, 6.1, 20.28], [-6.01, 6.01, 22.15], [-4.75, 8.07, 24.18], [-3.48, 8.11, 25.64], [-7.21, 5.98, 24.44], [-1.74, 7.65, 24.46], [-4.86, 9.83, 26.14], [4.05, 4.07, 6.88], [-8.13, 12.19, 8.76], [-0.0, 2.03, 8.74], [-10.17, 8.13, 8.74], [4.06, 4.07, 10.65], [2.03, 2.03, 10.78], [2.03, 2.03, 12.67], [-10.16, 8.13, 12.67], [0.0, 2.03, 12.67], [2.03, 2.03, 14.57], [0.0, 0.0, 14.57], [0.0, 0.0, 16.47], [0.0, 2.03, 16.47], [-10.16, 8.13, 16.47], [4.06, 4.06, 18.37], [2.03, 2.03, 18.38], [2.03, 2.03, 20.28], [-10.16, 8.13, 20.28], [0.0, 2.03, 20.28], [2.05, 1.95, 22.17], [4.04, 3.82, 22.2], [-7.93, 11.94, 24.1], [0.11, 1.83, 23.99], [-9.97, 7.81, 23.97], [-11.93, 8.49, 26.03], [-0.01, 4.07, 6.88], [-0.0, 4.06, 8.76], [-0.0, 6.09, 8.74], [2.03, 4.06, 8.74], [-0.0, 4.07, 10.65], [-2.03, 2.03, 10.78], [-2.03, 2.03, 12.67], [2.03, 4.06, 12.67], [0.0, 6.1, 12.67], [-2.03, 2.03, 14.57], [0.0, 4.06, 14.57], [0.0, 4.06, 16.47], [0.0, 6.1, 16.47], [2.03, 4.06, 16.47], [0.0, 4.06, 18.37], [-2.03, 2.03, 18.38], [-2.03, 2.03, 20.28], [2.03, 4.06, 20.28], [0.0, 6.1, 20.28], [-1.96, 1.97, 22.17], [0.18, 4.04, 22.13], [0.17, 3.85, 24.02], [0.29, 5.87, 24.3], [2.18, 3.77, 24.44], [-0.23, 3.62, 25.98], [2.68, 4.29, 37.86], [-9.98, 10.84, 36.99], [-10.44, 9.28, 36.0], [-10.44, 9.27, 34.03], [-10.45, 9.28, 32.02], [2.63, 4.32, 31.06], [2.18, 2.75, 30.12], [2.2, 2.78, 28.07], [0.64, 2.25, 37.86], [-12.01, 8.81, 36.99], [-8.41, 11.31, 36.0], [-8.41, 11.3, 34.03], [-8.41, 11.31, 32.03], [0.6, 2.29, 31.05], [0.14, 0.73, 30.07], [0.16, 0.68, 28.1], [-10.87, 7.67, 37.86], [-7.27, 10.17, 36.99], [-7.73, 8.6, 36.0], [-7.74, 8.59, 34.03], [-7.73, 8.58, 32.02], [-10.91, 7.71, 31.06], [-7.3, 10.2, 30.14], [-7.34, 10.24, 28.13], [-6.13, 9.03, 37.86], [-6.59, 7.46, 36.99], [-7.05, 5.89, 36.0], [-7.06, 5.88, 34.03], [-7.06, 5.87, 32.02], [-6.16, 9.04, 31.06], [-6.61, 7.47, 30.08], [-6.61, 7.53, 28.11], [-8.84, 9.71, 37.86], [-9.3, 8.13, 36.99], [-5.7, 10.63, 36.0], [-5.7, 10.62, 34.03], [-5.7, 10.62, 32.02], [-8.88, 9.74, 31.08], [-9.34, 8.17, 30.11], [-9.29, 8.24, 28.16], [-8.16, 7.0, 37.86], [-4.56, 9.49, 36.99], [-5.02, 7.92, 36.0], [-5.03, 7.91, 34.03], [-5.02, 7.9, 32.02], [-8.19, 7.01, 31.05], [-4.59, 9.51, 30.1], [-4.68, 9.62, 28.14], [-3.42, 8.35, 37.86], [-3.88, 6.78, 36.99], [-4.34, 5.21, 36.0], [-4.35, 5.21, 34.03], [-4.35, 5.19, 32.02], [-3.44, 8.36, 31.05], [-3.93, 6.79, 30.09], [-3.95, 6.86, 27.89], [-5.45, 6.32, 37.86], [-5.91, 4.75, 36.99], [-2.31, 7.24, 36.0], [-2.32, 7.24, 34.03], [-2.31, 7.23, 32.02], [-5.48, 6.32, 31.05], [-5.95, 4.77, 30.09], [-6.12, 4.75, 27.85], [-4.78, 3.61, 37.86], [-1.17, 6.1, 36.99], [-1.64, 4.53, 36.0], [-1.64, 4.53, 34.03], [-1.64, 4.52, 32.01], [-4.82, 3.64, 31.04], [-1.22, 6.13, 30.09], [-1.3, 6.13, 28.04], [-0.03, 4.96, 37.86], [-0.49, 3.39, 36.99], [-0.96, 1.82, 36.0], [-0.96, 1.82, 34.03], [-0.97, 1.83, 32.01], [-0.08, 4.99, 31.04], [-0.54, 3.43, 30.05], [-0.47, 3.47, 28.07], [-2.74, 5.64, 37.86], [-3.2, 4.07, 36.99], [0.4, 6.57, 36.0], [0.39, 6.56, 34.03], [0.4, 6.56, 32.01], [-2.79, 5.67, 31.04], [-3.27, 4.11, 30.04], [-3.34, 4.04, 28.06], [-2.07, 2.93, 37.86], [1.54, 5.42, 36.99], [1.07, 3.86, 36.0], [1.07, 3.85, 34.03], [1.06, 3.85, 32.02], [-2.11, 2.96, 31.03], [1.49, 5.46, 30.1], [1.51, 5.45, 28.07]], "largest_force_eV_per_A": 0.055}, "notes_on_the_results": {"warnings": ["The joined cell has rearranged, moving an atom of F in SnF₄ by 2.1 Å, and another search could end elsewhere.", "The crystals have begun to react or mix, and the values include that. These atoms have lost at least half of their shortest bonds to their own crystal, and are bonded to the other: 1 F of SnF₄ (from Sn to Pt)."]}, "run_times": ["structure search with the learned potential PET-MAD and D3 (221 atoms): 640 s on 16 vCPUs (AMD EPYC).", "r²SCAN+rVV10 potentials and edges of a bulk crystal in our DFT code (5 atoms): 5 s on 16 vCPUs (AMD EPYC).", "HSE06 band edges of a bulk crystal in our DFT code (5 atoms): 6 s on 16 vCPUs (AMD EPYC).", "r²SCAN+rVV10 relaxation of a slab in our DFT code, 6 runs (96 to 221 atoms): 171 to 3,792 s each on 16 vCPUs (AMD EPYC, Intel Xeon).", "r²SCAN+rVV10 single point of a slab in our DFT code, 5 runs (96 to 221 atoms): 92 to 653 s each on 16 vCPUs (AMD EPYC)."]}